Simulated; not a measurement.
{"series": "Thermal ALD from Ti(CH3)Cl3 and SiH2I2", "what_changes": "the film or its face", "about": "These values are gathered from the members' own records, and the series may have further members that aren't given here. A pair of members is compared in the methods that have both. The methods disagree on it if two put it in opposite orders, each by more than any stated margin, and it's otherwise too close to tell if one is within that margin. Signs are counted likewise. A percentage is null where the mean size is within the margin. Agreement between methods doesn't show that they're right.", "quantities": [{"quantity": "the lowest temperature at which the precursor by itself goes on depositing its metal, or a carbide, nitride, oxide or phosphide of it, in K", "methods_and_checks": ["Our own mean-field simulations of thermal ALD on one face of the film, every 25 °C from 50 to 650 °C, with rate constants from plane-wave DFT: rev-vdW-DF2's structures and vibrations, and each functional's single points. Doses are 10 Pa of the precursor for 2 s and 100 Pa of each co-reactant for 10 s. optB88-vdW is close kin to rev-vdW-DF2, and RPBE has no dispersion, which can give a molecule a false barrier to landing. The model has only the film's own surface and buries free carbon only where a quantity says so, so it can miss the decomposition that ends a real window. It assumes that by-products never return, so that an uphill cycle can run, that a dose of Si or B limits itself, and that just one layer of a compound film can react in a cycle, and mixes freely. It also assumes that H and a co-reactant's own species don't crowd the precursor's, though in DFT's layers they do. Many windows rest on that, so a note gives rev-vdW-DF2's value with shared crowding where it differs. Each cycle has its own list of steps, whose choice can change a carbon-bearing precursor's growth hundreds of times, and decide whether there is any. A full layer can jam, since a step's products need their whole size in it, which can give a false lack of growth. Growth can be very sensitive to those sizes: making one residue 7% smaller cut one cycle's a hundredfold, and giving fragments that differ only in H their own sizes, in place of one, moved some onsets by over 200 K, in several functionals alike. Growth counts as the film's where it's near its composition, the precursor doesn't go on depositing with its residues, and no one foreign solid stays favoured, with over one atom a nm² of its foreign elements on the face, through all the doses (in unlimited growth, the precursor's) of the last cycle, or of most of the last ones where they swing. One usually is after some dose, so a real film may be impure. Growth doesn't count as self-limited where a longer dose of the precursor, or of a co-reactant with Al or Zn, was found to raise the deposit steeply, to several layers. All four functionals put every checked deposition from a halide, a carbonyl or RuO4 too far uphill, by about half of its enthalpy's mean size, so a lack of growth, or etching, may be false even where they agree. This model missed our pass mark against published processes (70% of each outcome right, and temperatures within 50 K, better than guessing their median and 75% in order). So did an earlier version, whose cases guided its changes. It ran at its own doses, on flat faces, and is fitted to no case, but wasn't built blind to any. Growth counted, self-limited or not, at any temperature that the paper tried, unless one foreign solid stayed favoured. The figures are rev-vdW-DF2's. Its new cases are too few for a pass. Of 6 processes that grew the metal, it grew it in 3, but all of those are just old cases with one more dose. In 6 that grew an oxide or a nitride, it grew no metal, but nothing else either. For 7 precursors, its temperatures of decomposition were a mean 219 K from the published ones (42% of the absolute temperature; +162 K with its sign), or 120 K (23%; +40 K) if their carbon can become graphite, against 85 K for guessing their median. Many of the published ones are only upper bounds, and one is disputed. On the old cases, which are no test of the changes, it grew the metal in 19 of the 24 that did (RPBE in 4, and rev-vdW-DF2 in 2 if every adsorbate crowds every other), and wrongly in 3 of the 11 that didn't. It was off by 78 K (16%; +58 K) in 18 lowest reported temperatures of growth, against 47 K for guessing, and by 267 K (50%; +255 K) in 8 of decomposition, or 126 K (24%; +37 K) with graphite, against 86 K. Temperatures outside 50 to 650 °C count as those ends, and without graphite 9 of the 15 precursors didn't decompose below 650 °C. Most of the processes that grew the metal burn the ligands of Ru, Rh or Ir, and none confirms the model's growth from a chloride, or of a silicide or an aluminide. The model also missed our pass mark on published processes for Co, Cu, Ni, Pt, W and four nitrides, with no silicide or aluminide among them. They were listed beforehand, but the model was then changed after runs on closely related cycles, and a few weren't calculated. In rev-vdW-DF2 it grew the metal in 13 of 15 that did (7 if every adsorbate crowds every other, and 4 in RPBE), though two of those were only a Cu precursor's own decomposition. The count stayed at 13 until more of nitrogen's steps were added, which made it 14, but that came after these results had been seen, so the gain is no test. It grew the metal in just 2 of 12 more that had been set aside as poorer tests. It grew a conducting nitride in 2 of 10 that did, and only from 450 °C. Of 28 that gave an oxide, another nitride or nothing, it wrongly grew the conductor in 11 (4 with that crowding), and nothing in 14. With O₂ or O₃ as the only co-reactant, all 12 processes of Co, Cu, Ni and W really gave oxides, but it gave the metal in 7. It was off by a mean 122 K (23% of the absolute temperature; +89 K with its sign) in 11 lowest reported temperatures of growth, most of all on the nitrides, against 79 K for guessing their median. In 11 temperatures of decomposition, many only bounds and none on Cu or Ni, it was off by 264 K (51%; +264 K), or 135 K (26%; +84 K) with graphite, against 66 K. Those figures count as 650 °C the 2 that didn't grow below that, and the 7 that didn't decompose (1 with graphite)."], "members": [{"member": "C49-TiSi₂(021)", "note": "No temperature can be given in rev-vdW-DF2, r²SCAN+rVV10, optB88-vdW and RPBE. With shared crowding, 598 K. The precursor's carbon has no sink in the model's main runs, so any that stays shuts the face, and limits the growth by assumption. A lack of deposition by the precursor alone, or a window's upper end, is therefore no sign that it's stable. In the other limit, if its carbon can also become graphite with no barrier, which may be too easy, the precursor alone first goes on depositing at 200 °C in rev-vdW-DF2. Only bare C atoms and chains become graphite, so any other fragments can jam the face, and delay that by over 100 K. In optB88-vdW the equations couldn't be integrated at some temperatures up to 400 °C, which count as giving no growth. Near or below the simulated amounts of CHC*, DFT's layers rebuild the face or react, so their saturation is unsure, and a real face may go on reacting."}, {"member": "C54-TiSi₂(111)", "note": "No temperature can be given in rev-vdW-DF2, r²SCAN+rVV10, optB88-vdW and RPBE. The precursor's carbon has no sink in the model's main runs, so any that stays shuts the face, and limits the growth by assumption. A lack of deposition by the precursor alone, or a window's upper end, is therefore no sign that it's stable. In the other limit, if its carbon can also become graphite with no barrier, which may be too easy, the precursor alone first goes on depositing at 200 °C in rev-vdW-DF2. Only bare C atoms and chains become graphite, so any other fragments can jam the face, and delay that by over 100 K. Near or below the simulated amounts of C*, DFT's layers rebuild the face or react, so their saturation is unsure, and a real face may go on reacting."}, {"member": "C54-TiSi₂(131)", "note": "No temperature can be given in rev-vdW-DF2 and r²SCAN+rVV10. With shared crowding, 523 K. Any metal from the precursor by itself grows at this compound face's rates, though it would soon cover the face, so such growth may be false. The precursor's carbon has no sink in the model's main runs, so any that stays shuts the face, and limits the growth by assumption. A lack of deposition by the precursor alone, or a window's upper end, is therefore no sign that it's stable. In the other limit, if its carbon can also become graphite with no barrier, which may be too easy, the precursor alone first goes on depositing at 275 °C in rev-vdW-DF2. Only bare C atoms and chains become graphite, so any other fragments can jam the face, and delay that by over 100 K. TiCl3 leaves as fast as its vapour pressure in the model allows at 200 to 225 °C in r²SCAN+rVV10; 225 to 250 °C in optB88-vdW. That rate is an upper bound, and the pressure can be several powers of ten off, so any etching, onset or end of growth there is unsure.", "optB88-vdW": 573.0, "RPBE": 598.0}, {"member": "Ti₅Si₃(0001)", "note": "With shared crowding, 548 K. Any metal from the precursor by itself grows at this compound face's rates, though it would soon cover the face, so such growth may be false. The precursor's carbon has no sink in the model's main runs, so any that stays shuts the face, and limits the growth by assumption. A lack of deposition by the precursor alone, or a window's upper end, is therefore no sign that it's stable. In the other limit, if its carbon can also become graphite with no barrier, which may be too easy, the precursor alone first goes on depositing at 425 °C in rev-vdW-DF2. Only bare C atoms and chains become graphite, so any other fragments can jam the face, and delay that by over 100 K. TiCl3 leaves as fast as its vapour pressure in the model allows at 200 °C in r²SCAN+rVV10. That rate is an upper bound, and the pressure can be several powers of ten off, so any etching, onset or end of growth there is unsure. Near or below the simulated amounts of C*, DFT's layers rebuild the face or react, so their saturation is unsure, and a real face may go on reacting.", "rev-vdW-DF2": 798.0, "r²SCAN+rVV10": 773.0, "optB88-vdW": 648.0, "RPBE": 598.0}], "agreement": {"margin": 25.0, "all methods but RPBE": {"on_each_member's_sign": {"agree": 1, "disagree": 0}, "on_each_pair's_order": {"agree": 0, "disagree": 0}}, "all methods": {"on_each_member's_sign": {"agree": 2, "disagree": 0}, "on_each_pair's_order": {"agree": 0, "disagree": 0, "too_close_to_tell": 1}}, "RPBE against optB88-vdW": {"on_each_member's_sign": {"agree": 2, "disagree": 0}, "on_each_pair's_order": {"agree": 0, "disagree": 0, "too_close_to_tell": 1}, "mean_difference": -12.5, "mean_absolute_difference_as_percent_of_the_mean_size": 6.1, "mean_absolute_difference_in_changes_between_members_as_percent_of_their_mean_size": 100.0}}}, {"quantity": "the lowest temperature at which one dose of the precursor by itself leaves a C atom a nm² in broken ligands, in K", "methods_and_checks": ["Our own mean-field simulations of thermal ALD on one face of the film, every 25 °C from 50 to 650 °C, with rate constants from plane-wave DFT: rev-vdW-DF2's structures and vibrations, and each functional's single points. Doses are 10 Pa of the precursor for 2 s and 100 Pa of each co-reactant for 10 s. optB88-vdW is close kin to rev-vdW-DF2, and RPBE has no dispersion, which can give a molecule a false barrier to landing. The model has only the film's own surface and buries free carbon only where a quantity says so, so it can miss the decomposition that ends a real window. It assumes that by-products never return, so that an uphill cycle can run, that a dose of Si or B limits itself, and that just one layer of a compound film can react in a cycle, and mixes freely. It also assumes that H and a co-reactant's own species don't crowd the precursor's, though in DFT's layers they do. Many windows rest on that, so a note gives rev-vdW-DF2's value with shared crowding where it differs. Each cycle has its own list of steps, whose choice can change a carbon-bearing precursor's growth hundreds of times, and decide whether there is any. A full layer can jam, since a step's products need their whole size in it, which can give a false lack of growth. Growth can be very sensitive to those sizes: making one residue 7% smaller cut one cycle's a hundredfold, and giving fragments that differ only in H their own sizes, in place of one, moved some onsets by over 200 K, in several functionals alike. Growth counts as the film's where it's near its composition, the precursor doesn't go on depositing with its residues, and no one foreign solid stays favoured, with over one atom a nm² of its foreign elements on the face, through all the doses (in unlimited growth, the precursor's) of the last cycle, or of most of the last ones where they swing. One usually is after some dose, so a real film may be impure. Growth doesn't count as self-limited where a longer dose of the precursor, or of a co-reactant with Al or Zn, was found to raise the deposit steeply, to several layers. All four functionals put every checked deposition from a halide, a carbonyl or RuO4 too far uphill, by about half of its enthalpy's mean size, so a lack of growth, or etching, may be false even where they agree. This model missed our pass mark against published processes (70% of each outcome right, and temperatures within 50 K, better than guessing their median and 75% in order). So did an earlier version, whose cases guided its changes. It ran at its own doses, on flat faces, and is fitted to no case, but wasn't built blind to any. Growth counted, self-limited or not, at any temperature that the paper tried, unless one foreign solid stayed favoured. The figures are rev-vdW-DF2's. Its new cases are too few for a pass. Of 6 processes that grew the metal, it grew it in 3, but all of those are just old cases with one more dose. In 6 that grew an oxide or a nitride, it grew no metal, but nothing else either. For 7 precursors, its temperatures of decomposition were a mean 219 K from the published ones (42% of the absolute temperature; +162 K with its sign), or 120 K (23%; +40 K) if their carbon can become graphite, against 85 K for guessing their median. Many of the published ones are only upper bounds, and one is disputed. On the old cases, which are no test of the changes, it grew the metal in 19 of the 24 that did (RPBE in 4, and rev-vdW-DF2 in 2 if every adsorbate crowds every other), and wrongly in 3 of the 11 that didn't. It was off by 78 K (16%; +58 K) in 18 lowest reported temperatures of growth, against 47 K for guessing, and by 267 K (50%; +255 K) in 8 of decomposition, or 126 K (24%; +37 K) with graphite, against 86 K. Temperatures outside 50 to 650 °C count as those ends, and without graphite 9 of the 15 precursors didn't decompose below 650 °C. Most of the processes that grew the metal burn the ligands of Ru, Rh or Ir, and none confirms the model's growth from a chloride, or of a silicide or an aluminide. The model also missed our pass mark on published processes for Co, Cu, Ni, Pt, W and four nitrides, with no silicide or aluminide among them. They were listed beforehand, but the model was then changed after runs on closely related cycles, and a few weren't calculated. In rev-vdW-DF2 it grew the metal in 13 of 15 that did (7 if every adsorbate crowds every other, and 4 in RPBE), though two of those were only a Cu precursor's own decomposition. The count stayed at 13 until more of nitrogen's steps were added, which made it 14, but that came after these results had been seen, so the gain is no test. It grew the metal in just 2 of 12 more that had been set aside as poorer tests. It grew a conducting nitride in 2 of 10 that did, and only from 450 °C. Of 28 that gave an oxide, another nitride or nothing, it wrongly grew the conductor in 11 (4 with that crowding), and nothing in 14. With O₂ or O₃ as the only co-reactant, all 12 processes of Co, Cu, Ni and W really gave oxides, but it gave the metal in 7. It was off by a mean 122 K (23% of the absolute temperature; +89 K with its sign) in 11 lowest reported temperatures of growth, most of all on the nitrides, against 79 K for guessing their median. In 11 temperatures of decomposition, many only bounds and none on Cu or Ni, it was off by 264 K (51%; +264 K), or 135 K (26%; +84 K) with graphite, against 66 K. Those figures count as 650 °C the 2 that didn't grow below that, and the 7 that didn't decompose (1 with graphite)."], "members": [{"member": "C49-TiSi₂(021)", "note": "None up to 923 K in RPBE. Perhaps lower in rev-vdW-DF2, r²SCAN+rVV10 and optB88-vdW. With shared crowding, 473 K. The precursor's carbon has no sink in the model's main runs, so any that stays shuts the face, and limits the growth by assumption. A lack of deposition by the precursor alone, or a window's upper end, is therefore no sign that it's stable. In the other limit, if its carbon can also become graphite with no barrier, which may be too easy, the precursor alone first goes on depositing at 200 °C in rev-vdW-DF2. Only bare C atoms and chains become graphite, so any other fragments can jam the face, and delay that by over 100 K. In optB88-vdW the equations couldn't be integrated at some temperatures up to 400 °C, which count as giving no growth. Near or below the simulated amounts of CHC*, DFT's layers rebuild the face or react, so their saturation is unsure, and a real face may go on reacting.", "rev-vdW-DF2": 323.0, "r²SCAN+rVV10": 323.0, "optB88-vdW": 323.0}, {"member": "C54-TiSi₂(111)", "note": "None up to 923 K in RPBE. Perhaps lower in rev-vdW-DF2, r²SCAN+rVV10 and optB88-vdW. The precursor's carbon has no sink in the model's main runs, so any that stays shuts the face, and limits the growth by assumption. A lack of deposition by the precursor alone, or a window's upper end, is therefore no sign that it's stable. In the other limit, if its carbon can also become graphite with no barrier, which may be too easy, the precursor alone first goes on depositing at 200 °C in rev-vdW-DF2. Only bare C atoms and chains become graphite, so any other fragments can jam the face, and delay that by over 100 K. Near or below the simulated amounts of C*, DFT's layers rebuild the face or react, so their saturation is unsure, and a real face may go on reacting.", "rev-vdW-DF2": 323.0, "r²SCAN+rVV10": 323.0, "optB88-vdW": 323.0}, {"member": "C54-TiSi₂(131)", "note": "Perhaps lower in rev-vdW-DF2, r²SCAN+rVV10, optB88-vdW and RPBE. Any metal from the precursor by itself grows at this compound face's rates, though it would soon cover the face, so such growth may be false. The precursor's carbon has no sink in the model's main runs, so any that stays shuts the face, and limits the growth by assumption. A lack of deposition by the precursor alone, or a window's upper end, is therefore no sign that it's stable. In the other limit, if its carbon can also become graphite with no barrier, which may be too easy, the precursor alone first goes on depositing at 275 °C in rev-vdW-DF2. Only bare C atoms and chains become graphite, so any other fragments can jam the face, and delay that by over 100 K. TiCl3 leaves as fast as its vapour pressure in the model allows at 200 to 225 °C in r²SCAN+rVV10; 225 to 250 °C in optB88-vdW. That rate is an upper bound, and the pressure can be several powers of ten off, so any etching, onset or end of growth there is unsure.", "rev-vdW-DF2": 323.0, "r²SCAN+rVV10": 323.0, "optB88-vdW": 323.0, "RPBE": 323.0}, {"member": "Ti₅Si₃(0001)", "note": "Perhaps lower in rev-vdW-DF2, r²SCAN+rVV10, optB88-vdW and RPBE. Any metal from the precursor by itself grows at this compound face's rates, though it would soon cover the face, so such growth may be false. The precursor's carbon has no sink in the model's main runs, so any that stays shuts the face, and limits the growth by assumption. A lack of deposition by the precursor alone, or a window's upper end, is therefore no sign that it's stable. In the other limit, if its carbon can also become graphite with no barrier, which may be too easy, the precursor alone first goes on depositing at 425 °C in rev-vdW-DF2. Only bare C atoms and chains become graphite, so any other fragments can jam the face, and delay that by over 100 K. TiCl3 leaves as fast as its vapour pressure in the model allows at 200 °C in r²SCAN+rVV10. That rate is an upper bound, and the pressure can be several powers of ten off, so any etching, onset or end of growth there is unsure. Near or below the simulated amounts of C*, DFT's layers rebuild the face or react, so their saturation is unsure, and a real face may go on reacting.", "rev-vdW-DF2": 323.0, "r²SCAN+rVV10": 323.0, "optB88-vdW": 323.0, "RPBE": 323.0}], "agreement": {"margin": 25.0, "all methods but RPBE": {"on_each_member's_sign": {"agree": 4, "disagree": 0}, "on_each_pair's_order": {"agree": 0, "disagree": 0, "too_close_to_tell": 6}}, "all methods": {"on_each_member's_sign": {"agree": 4, "disagree": 0}, "on_each_pair's_order": {"agree": 0, "disagree": 0, "too_close_to_tell": 6}}, "r²SCAN+rVV10 against rev-vdW-DF2": {"on_each_member's_sign": {"agree": 4, "disagree": 0}, "on_each_pair's_order": {"agree": 0, "disagree": 0, "too_close_to_tell": 6}, "mean_difference": 0.0, "mean_absolute_difference_as_percent_of_the_mean_size": 0.0, "mean_absolute_difference_in_changes_between_members_as_percent_of_their_mean_size": null}, "optB88-vdW against rev-vdW-DF2": {"on_each_member's_sign": {"agree": 4, "disagree": 0}, "on_each_pair's_order": {"agree": 0, "disagree": 0, "too_close_to_tell": 6}, "mean_difference": 0.0, "mean_absolute_difference_as_percent_of_the_mean_size": 0.0, "mean_absolute_difference_in_changes_between_members_as_percent_of_their_mean_size": null}, "RPBE against rev-vdW-DF2": {"on_each_member's_sign": {"agree": 2, "disagree": 0}, "on_each_pair's_order": {"agree": 0, "disagree": 0, "too_close_to_tell": 1}, "mean_difference": 0.0, "mean_absolute_difference_as_percent_of_the_mean_size": 0.0, "mean_absolute_difference_in_changes_between_members_as_percent_of_their_mean_size": null}}}, {"quantity": "the lowest temperature at which the precursor by itself goes on depositing if its carbon can also become graphite with no barrier, in K", "methods_and_checks": ["Our own mean-field simulations of thermal ALD on one face of the film, every 25 °C from 50 to 650 °C, with rate constants from plane-wave DFT: rev-vdW-DF2's structures and vibrations, and each functional's single points. Doses are 10 Pa of the precursor for 2 s and 100 Pa of each co-reactant for 10 s. optB88-vdW is close kin to rev-vdW-DF2, and RPBE has no dispersion, which can give a molecule a false barrier to landing. The model has only the film's own surface and buries free carbon only where a quantity says so, so it can miss the decomposition that ends a real window. It assumes that by-products never return, so that an uphill cycle can run, that a dose of Si or B limits itself, and that just one layer of a compound film can react in a cycle, and mixes freely. It also assumes that H and a co-reactant's own species don't crowd the precursor's, though in DFT's layers they do. Many windows rest on that, so a note gives rev-vdW-DF2's value with shared crowding where it differs. Each cycle has its own list of steps, whose choice can change a carbon-bearing precursor's growth hundreds of times, and decide whether there is any. A full layer can jam, since a step's products need their whole size in it, which can give a false lack of growth. Growth can be very sensitive to those sizes: making one residue 7% smaller cut one cycle's a hundredfold, and giving fragments that differ only in H their own sizes, in place of one, moved some onsets by over 200 K, in several functionals alike. Growth counts as the film's where it's near its composition, the precursor doesn't go on depositing with its residues, and no one foreign solid stays favoured, with over one atom a nm² of its foreign elements on the face, through all the doses (in unlimited growth, the precursor's) of the last cycle, or of most of the last ones where they swing. One usually is after some dose, so a real film may be impure. Growth doesn't count as self-limited where a longer dose of the precursor, or of a co-reactant with Al or Zn, was found to raise the deposit steeply, to several layers. All four functionals put every checked deposition from a halide, a carbonyl or RuO4 too far uphill, by about half of its enthalpy's mean size, so a lack of growth, or etching, may be false even where they agree. This model missed our pass mark against published processes (70% of each outcome right, and temperatures within 50 K, better than guessing their median and 75% in order). So did an earlier version, whose cases guided its changes. It ran at its own doses, on flat faces, and is fitted to no case, but wasn't built blind to any. Growth counted, self-limited or not, at any temperature that the paper tried, unless one foreign solid stayed favoured. The figures are rev-vdW-DF2's. Its new cases are too few for a pass. Of 6 processes that grew the metal, it grew it in 3, but all of those are just old cases with one more dose. In 6 that grew an oxide or a nitride, it grew no metal, but nothing else either. For 7 precursors, its temperatures of decomposition were a mean 219 K from the published ones (42% of the absolute temperature; +162 K with its sign), or 120 K (23%; +40 K) if their carbon can become graphite, against 85 K for guessing their median. Many of the published ones are only upper bounds, and one is disputed. On the old cases, which are no test of the changes, it grew the metal in 19 of the 24 that did (RPBE in 4, and rev-vdW-DF2 in 2 if every adsorbate crowds every other), and wrongly in 3 of the 11 that didn't. It was off by 78 K (16%; +58 K) in 18 lowest reported temperatures of growth, against 47 K for guessing, and by 267 K (50%; +255 K) in 8 of decomposition, or 126 K (24%; +37 K) with graphite, against 86 K. Temperatures outside 50 to 650 °C count as those ends, and without graphite 9 of the 15 precursors didn't decompose below 650 °C. Most of the processes that grew the metal burn the ligands of Ru, Rh or Ir, and none confirms the model's growth from a chloride, or of a silicide or an aluminide. The model also missed our pass mark on published processes for Co, Cu, Ni, Pt, W and four nitrides, with no silicide or aluminide among them. They were listed beforehand, but the model was then changed after runs on closely related cycles, and a few weren't calculated. In rev-vdW-DF2 it grew the metal in 13 of 15 that did (7 if every adsorbate crowds every other, and 4 in RPBE), though two of those were only a Cu precursor's own decomposition. The count stayed at 13 until more of nitrogen's steps were added, which made it 14, but that came after these results had been seen, so the gain is no test. It grew the metal in just 2 of 12 more that had been set aside as poorer tests. It grew a conducting nitride in 2 of 10 that did, and only from 450 °C. Of 28 that gave an oxide, another nitride or nothing, it wrongly grew the conductor in 11 (4 with that crowding), and nothing in 14. With O₂ or O₃ as the only co-reactant, all 12 processes of Co, Cu, Ni and W really gave oxides, but it gave the metal in 7. It was off by a mean 122 K (23% of the absolute temperature; +89 K with its sign) in 11 lowest reported temperatures of growth, most of all on the nitrides, against 79 K for guessing their median. In 11 temperatures of decomposition, many only bounds and none on Cu or Ni, it was off by 264 K (51%; +264 K), or 135 K (26%; +84 K) with graphite, against 66 K. Those figures count as 650 °C the 2 that didn't grow below that, and the 7 that didn't decompose (1 with graphite)."], "members": [{"member": "C49-TiSi₂(021)", "note": "No temperature can be given in RPBE. With shared crowding, 498 K. The precursor's carbon has no sink in the model's main runs, so any that stays shuts the face, and limits the growth by assumption. A lack of deposition by the precursor alone, or a window's upper end, is therefore no sign that it's stable. In the other limit, if its carbon can also become graphite with no barrier, which may be too easy, the precursor alone first goes on depositing at 200 °C in rev-vdW-DF2. Only bare C atoms and chains become graphite, so any other fragments can jam the face, and delay that by over 100 K. In optB88-vdW the equations couldn't be integrated at some temperatures up to 400 °C, which count as giving no growth. Near or below the simulated amounts of CHC*, DFT's layers rebuild the face or react, so their saturation is unsure, and a real face may go on reacting.", "rev-vdW-DF2": 473.0, "r²SCAN+rVV10": 523.0, "optB88-vdW": 473.0}, {"member": "C54-TiSi₂(111)", "note": "No temperature can be given in RPBE. The precursor's carbon has no sink in the model's main runs, so any that stays shuts the face, and limits the growth by assumption. A lack of deposition by the precursor alone, or a window's upper end, is therefore no sign that it's stable. In the other limit, if its carbon can also become graphite with no barrier, which may be too easy, the precursor alone first goes on depositing at 200 °C in rev-vdW-DF2. Only bare C atoms and chains become graphite, so any other fragments can jam the face, and delay that by over 100 K. Near or below the simulated amounts of C*, DFT's layers rebuild the face or react, so their saturation is unsure, and a real face may go on reacting.", "rev-vdW-DF2": 473.0, "r²SCAN+rVV10": 523.0, "optB88-vdW": 473.0}, {"member": "C54-TiSi₂(131)", "note": "With shared crowding, 498 K. Any metal from the precursor by itself grows at this compound face's rates, though it would soon cover the face, so such growth may be false. The precursor's carbon has no sink in the model's main runs, so any that stays shuts the face, and limits the growth by assumption. A lack of deposition by the precursor alone, or a window's upper end, is therefore no sign that it's stable. In the other limit, if its carbon can also become graphite with no barrier, which may be too easy, the precursor alone first goes on depositing at 275 °C in rev-vdW-DF2. Only bare C atoms and chains become graphite, so any other fragments can jam the face, and delay that by over 100 K. TiCl3 leaves as fast as its vapour pressure in the model allows at 200 to 225 °C in r²SCAN+rVV10; 225 to 250 °C in optB88-vdW. That rate is an upper bound, and the pressure can be several powers of ten off, so any etching, onset or end of growth there is unsure.", "rev-vdW-DF2": 548.0, "r²SCAN+rVV10": 548.0, "optB88-vdW": 548.0, "RPBE": 598.0}, {"member": "Ti₅Si₃(0001)", "note": "With shared crowding, 548 K. Any metal from the precursor by itself grows at this compound face's rates, though it would soon cover the face, so such growth may be false. The precursor's carbon has no sink in the model's main runs, so any that stays shuts the face, and limits the growth by assumption. A lack of deposition by the precursor alone, or a window's upper end, is therefore no sign that it's stable. In the other limit, if its carbon can also become graphite with no barrier, which may be too easy, the precursor alone first goes on depositing at 425 °C in rev-vdW-DF2. Only bare C atoms and chains become graphite, so any other fragments can jam the face, and delay that by over 100 K. TiCl3 leaves as fast as its vapour pressure in the model allows at 200 °C in r²SCAN+rVV10. That rate is an upper bound, and the pressure can be several powers of ten off, so any etching, onset or end of growth there is unsure. Near or below the simulated amounts of C*, DFT's layers rebuild the face or react, so their saturation is unsure, and a real face may go on reacting.", "rev-vdW-DF2": 698.0, "r²SCAN+rVV10": 723.0, "optB88-vdW": 648.0, "RPBE": 598.0}], "agreement": {"margin": 25.0, "all methods but RPBE": {"on_each_member's_sign": {"agree": 4, "disagree": 0}, "on_each_pair's_order": {"agree": 3, "disagree": 0, "too_close_to_tell": 3}}, "all methods": {"on_each_member's_sign": {"agree": 4, "disagree": 0}, "on_each_pair's_order": {"agree": 2, "disagree": 0, "too_close_to_tell": 4}}, "r²SCAN+rVV10 against rev-vdW-DF2": {"on_each_member's_sign": {"agree": 4, "disagree": 0}, "on_each_pair's_order": {"agree": 3, "disagree": 0, "too_close_to_tell": 3}, "mean_difference": 31.2, "mean_absolute_difference_as_percent_of_the_mean_size": 5.7, "mean_absolute_difference_in_changes_between_members_as_percent_of_their_mean_size": 23.3}, "optB88-vdW against rev-vdW-DF2": {"on_each_member's_sign": {"agree": 4, "disagree": 0}, "on_each_pair's_order": {"agree": 5, "disagree": 0, "too_close_to_tell": 1}, "mean_difference": -12.5, "mean_absolute_difference_as_percent_of_the_mean_size": 2.3, "mean_absolute_difference_in_changes_between_members_as_percent_of_their_mean_size": 20.0}, "RPBE against rev-vdW-DF2": {"on_each_member's_sign": {"agree": 2, "disagree": 0}, "on_each_pair's_order": {"agree": 0, "disagree": 0, "too_close_to_tell": 1}, "mean_difference": -25.0, "mean_absolute_difference_as_percent_of_the_mean_size": 12.0, "mean_absolute_difference_in_changes_between_members_as_percent_of_their_mean_size": 100.0}}}, {"quantity": "the width of the film's window of self-limited growth up to 400 °C, in K (25 for each temperature in it)", "methods_and_checks": ["Our own mean-field simulations of thermal ALD on one face of the film, every 25 °C from 50 to 650 °C, with rate constants from plane-wave DFT: rev-vdW-DF2's structures and vibrations, and each functional's single points. Doses are 10 Pa of the precursor for 2 s and 100 Pa of each co-reactant for 10 s. optB88-vdW is close kin to rev-vdW-DF2, and RPBE has no dispersion, which can give a molecule a false barrier to landing. The model has only the film's own surface and buries free carbon only where a quantity says so, so it can miss the decomposition that ends a real window. It assumes that by-products never return, so that an uphill cycle can run, that a dose of Si or B limits itself, and that just one layer of a compound film can react in a cycle, and mixes freely. It also assumes that H and a co-reactant's own species don't crowd the precursor's, though in DFT's layers they do. Many windows rest on that, so a note gives rev-vdW-DF2's value with shared crowding where it differs. Each cycle has its own list of steps, whose choice can change a carbon-bearing precursor's growth hundreds of times, and decide whether there is any. A full layer can jam, since a step's products need their whole size in it, which can give a false lack of growth. Growth can be very sensitive to those sizes: making one residue 7% smaller cut one cycle's a hundredfold, and giving fragments that differ only in H their own sizes, in place of one, moved some onsets by over 200 K, in several functionals alike. Growth counts as the film's where it's near its composition, the precursor doesn't go on depositing with its residues, and no one foreign solid stays favoured, with over one atom a nm² of its foreign elements on the face, through all the doses (in unlimited growth, the precursor's) of the last cycle, or of most of the last ones where they swing. One usually is after some dose, so a real film may be impure. Growth doesn't count as self-limited where a longer dose of the precursor, or of a co-reactant with Al or Zn, was found to raise the deposit steeply, to several layers. All four functionals put every checked deposition from a halide, a carbonyl or RuO4 too far uphill, by about half of its enthalpy's mean size, so a lack of growth, or etching, may be false even where they agree. This model missed our pass mark against published processes (70% of each outcome right, and temperatures within 50 K, better than guessing their median and 75% in order). So did an earlier version, whose cases guided its changes. It ran at its own doses, on flat faces, and is fitted to no case, but wasn't built blind to any. Growth counted, self-limited or not, at any temperature that the paper tried, unless one foreign solid stayed favoured. The figures are rev-vdW-DF2's. Its new cases are too few for a pass. Of 6 processes that grew the metal, it grew it in 3, but all of those are just old cases with one more dose. In 6 that grew an oxide or a nitride, it grew no metal, but nothing else either. For 7 precursors, its temperatures of decomposition were a mean 219 K from the published ones (42% of the absolute temperature; +162 K with its sign), or 120 K (23%; +40 K) if their carbon can become graphite, against 85 K for guessing their median. Many of the published ones are only upper bounds, and one is disputed. On the old cases, which are no test of the changes, it grew the metal in 19 of the 24 that did (RPBE in 4, and rev-vdW-DF2 in 2 if every adsorbate crowds every other), and wrongly in 3 of the 11 that didn't. It was off by 78 K (16%; +58 K) in 18 lowest reported temperatures of growth, against 47 K for guessing, and by 267 K (50%; +255 K) in 8 of decomposition, or 126 K (24%; +37 K) with graphite, against 86 K. Temperatures outside 50 to 650 °C count as those ends, and without graphite 9 of the 15 precursors didn't decompose below 650 °C. Most of the processes that grew the metal burn the ligands of Ru, Rh or Ir, and none confirms the model's growth from a chloride, or of a silicide or an aluminide. The model also missed our pass mark on published processes for Co, Cu, Ni, Pt, W and four nitrides, with no silicide or aluminide among them. They were listed beforehand, but the model was then changed after runs on closely related cycles, and a few weren't calculated. In rev-vdW-DF2 it grew the metal in 13 of 15 that did (7 if every adsorbate crowds every other, and 4 in RPBE), though two of those were only a Cu precursor's own decomposition. The count stayed at 13 until more of nitrogen's steps were added, which made it 14, but that came after these results had been seen, so the gain is no test. It grew the metal in just 2 of 12 more that had been set aside as poorer tests. It grew a conducting nitride in 2 of 10 that did, and only from 450 °C. Of 28 that gave an oxide, another nitride or nothing, it wrongly grew the conductor in 11 (4 with that crowding), and nothing in 14. With O₂ or O₃ as the only co-reactant, all 12 processes of Co, Cu, Ni and W really gave oxides, but it gave the metal in 7. It was off by a mean 122 K (23% of the absolute temperature; +89 K with its sign) in 11 lowest reported temperatures of growth, most of all on the nitrides, against 79 K for guessing their median. In 11 temperatures of decomposition, many only bounds and none on Cu or Ni, it was off by 264 K (51%; +264 K), or 135 K (26%; +84 K) with graphite, against 66 K. Those figures count as 650 °C the 2 that didn't grow below that, and the 7 that didn't decompose (1 with graphite)."], "members": [{"member": "C49-TiSi₂(021)", "note": "The precursor's carbon has no sink in the model's main runs, so any that stays shuts the face, and limits the growth by assumption. A lack of deposition by the precursor alone, or a window's upper end, is therefore no sign that it's stable. In the other limit, if its carbon can also become graphite with no barrier, which may be too easy, the precursor alone first goes on depositing at 200 °C in rev-vdW-DF2. Only bare C atoms and chains become graphite, so any other fragments can jam the face, and delay that by over 100 K. In optB88-vdW the equations couldn't be integrated at some temperatures up to 400 °C, which count as giving no growth. Near or below the simulated amounts of CHC*, DFT's layers rebuild the face or react, so their saturation is unsure, and a real face may go on reacting.", "rev-vdW-DF2": 0.0, "r²SCAN+rVV10": 0.0, "optB88-vdW": 0.0, "RPBE": 0.0}, {"member": "C54-TiSi₂(111)", "note": "The precursor's carbon has no sink in the model's main runs, so any that stays shuts the face, and limits the growth by assumption. A lack of deposition by the precursor alone, or a window's upper end, is therefore no sign that it's stable. In the other limit, if its carbon can also become graphite with no barrier, which may be too easy, the precursor alone first goes on depositing at 200 °C in rev-vdW-DF2. Only bare C atoms and chains become graphite, so any other fragments can jam the face, and delay that by over 100 K. Near or below the simulated amounts of C* and Si*, DFT's layers rebuild the face or react, so their saturation is unsure, and a real face may go on reacting.", "rev-vdW-DF2": 0.0, "r²SCAN+rVV10": 0.0, "optB88-vdW": 0.0, "RPBE": 0.0}, {"member": "C54-TiSi₂(131)", "note": "Any metal from the precursor by itself grows at this compound face's rates, though it would soon cover the face, so such growth may be false. The precursor's carbon has no sink in the model's main runs, so any that stays shuts the face, and limits the growth by assumption. A lack of deposition by the precursor alone, or a window's upper end, is therefore no sign that it's stable. In the other limit, if its carbon can also become graphite with no barrier, which may be too easy, the precursor alone first goes on depositing at 275 °C in rev-vdW-DF2. Only bare C atoms and chains become graphite, so any other fragments can jam the face, and delay that by over 100 K. TiCl3 leaves as fast as its vapour pressure in the model allows at 175 °C in rev-vdW-DF2; 200 to 225 °C in r²SCAN+rVV10; 225 to 250 °C in optB88-vdW. That rate is an upper bound, and the pressure can be several powers of ten off, so any etching, onset or end of growth there is unsure. Growth counts as self-limited at 375 to 650 °C in optB88-vdW, though it's unlimited at a lower temperature. Only thresholds tell the two apart, so it may still rise in step with the dose.", "rev-vdW-DF2": 0.0, "r²SCAN+rVV10": 0.0, "optB88-vdW": 0.0, "RPBE": 0.0}, {"member": "Ti₅Si₃(0001)", "note": "Any metal from the precursor by itself grows at this compound face's rates, though it would soon cover the face, so such growth may be false. The precursor's carbon has no sink in the model's main runs, so any that stays shuts the face, and limits the growth by assumption. A lack of deposition by the precursor alone, or a window's upper end, is therefore no sign that it's stable. In the other limit, if its carbon can also become graphite with no barrier, which may be too easy, the precursor alone first goes on depositing at 425 °C in rev-vdW-DF2. Only bare C atoms and chains become graphite, so any other fragments can jam the face, and delay that by over 100 K. TiCl3 leaves as fast as its vapour pressure in the model allows at 200 °C in r²SCAN+rVV10. That rate is an upper bound, and the pressure can be several powers of ten off, so any etching, onset or end of growth there is unsure. Up to 400 °C the film is etched as TiI4 (which is assumed to be as volatile as TiBr4) in only some functionals (300 to 350 °C in rev-vdW-DF2; 250 to 400 °C in optB88-vdW; 225 to 325 °C in RPBE), so that may be their error. Near or below the simulated amounts of C*, DFT's layers rebuild the face or react, so their saturation is unsure, and a real face may go on reacting.", "rev-vdW-DF2": 0.0, "r²SCAN+rVV10": 0.0, "optB88-vdW": 0.0, "RPBE": 0.0}], "agreement": {"margin": 25.0, "all methods but RPBE": {"on_each_member's_sign": {"agree": 0, "disagree": 0, "too_close_to_tell": 4}, "on_each_pair's_order": {"agree": 0, "disagree": 0, "too_close_to_tell": 6}}, "all methods": {"on_each_member's_sign": {"agree": 0, "disagree": 0, "too_close_to_tell": 4}, "on_each_pair's_order": {"agree": 0, "disagree": 0, "too_close_to_tell": 6}}, "r²SCAN+rVV10 against rev-vdW-DF2": {"on_each_member's_sign": {"agree": 0, "disagree": 0, "too_close_to_tell": 4}, "on_each_pair's_order": {"agree": 0, "disagree": 0, "too_close_to_tell": 6}, "mean_difference": 0.0, "mean_absolute_difference_as_percent_of_the_mean_size": null, "mean_absolute_difference_in_changes_between_members_as_percent_of_their_mean_size": null}, "optB88-vdW against rev-vdW-DF2": {"on_each_member's_sign": {"agree": 0, "disagree": 0, "too_close_to_tell": 4}, "on_each_pair's_order": {"agree": 0, "disagree": 0, "too_close_to_tell": 6}, "mean_difference": 0.0, "mean_absolute_difference_as_percent_of_the_mean_size": null, "mean_absolute_difference_in_changes_between_members_as_percent_of_their_mean_size": null}, "RPBE against rev-vdW-DF2": {"on_each_member's_sign": {"agree": 0, "disagree": 0, "too_close_to_tell": 4}, "on_each_pair's_order": {"agree": 0, "disagree": 0, "too_close_to_tell": 6}, "mean_difference": 0.0, "mean_absolute_difference_as_percent_of_the_mean_size": null, "mean_absolute_difference_in_changes_between_members_as_percent_of_their_mean_size": null}}}]}